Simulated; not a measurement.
{"formula": "Sc2GeTe", "space_group": "P6_3/mmc", "property": "Bader charges", "method": {"name": "r²SCAN, with Bader's analysis of the density", "program": "our DFT code", "known_error": "In our tests on over 100 crystals, our DFT code's and VASP's mean charges of an element differed by 0.01 e in the median, and by about 0.3 e at most, in perchlorates, where our DFT code's match a calculation with all the electrons."}, "notes": ["A Bader charge is not an oxidation state: in a salt it's usually smaller, and in an alloy it also counts how the atoms share the space.", "Our own script averages the atoms' charges, and gives any maximum of the density on a bond between two like atoms of a non-metal or metalloid to those atoms.", "Electrons between the atoms, as in an electride, count as an atom's unless the density has a maximum there.", "The values leave out spin–orbit coupling."], "caution": "The crystal's structure or ground state is in some doubt; see the notes after the results.", "values": {"mean_charges_e": {"Sc": 1.6, "Ge": -1.91, "Te": -1.29}, "mean_basin_volumes_Å3": {"Sc": 11.9, "Ge": 32.4, "Te": 37.4}}, "structure": {"cell": {"a": 4.018, "c": 13.396}, "sites": [["Sc", "4f", "1/3", "2/3", 0.6078], ["Ge", "2a", 0, 0, 0], ["Te", "2c", "1/3", "2/3", 0.25]], "relaxed_in": "r²SCAN", "starting_structure": "a guess, made by putting other elements into another crystal's structure, and relaxing or resizing it with learned potentials"}, "ground_state": {"method": "r²SCAN", "program": "our DFT code", "energy_above_hull_meV_per_atom": 0, "magnetic_order": "none"}, "notes_on_the_results": {"notes": ["The remaining notes are on the crystal's structure and ground state.", "Learned potentials relaxed some other structures of this formula and put them higher, and DFT didn't calculate them, so one may still be lower."]}, "run_times": {"this_property": ["Our DFT code, r²SCAN single point with Bader charges (8 atoms, 576 k-points): 18 s on 4 vCPUs (AMD EPYC)."]}}